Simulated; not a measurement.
{"film": "amorphous Al–Sn–Zn oxide (Al:Sn:Zn = 1:2:4)", "defect": "an oxygen vacancy", "series": "Oxygen vacancies in amorphous Al–Sn–Zn oxide (Al:Sn:Zn = 1:2:4), from site to site", "method": "Plane-wave PAW DFT in our DFT code, at the one k-point (¼, ¼, ¼) and at the film's own fixed lattice. r²SCAN found the structures, with the middle of a smooth cutoff at 330 eV in the searches and then at 540 eV. HSE06, DD-PBE0 and HISS are single points at those structures, at 510 eV. DD-PBE0 has 1/ε∞ = 0.287 of exact exchange, by the film's calculated ε∞, and HISS is a double range-separated hybrid. An even number of electrons was relaxed without spin, and then tested for a lower magnetic state in r²SCAN, but in the hybrids only at saddles with a narrow gap. \"HSE06, relaxed\" is no single point, but has each structure converged again in HSE06. At each charge DFT relaxed starting structures about the site, and for a full shell that stayed there a learned potential proposed more. The lowest form at the site was taken, which needn't be the lowest in the cell. Where hops were searched, it then settled, step by step, into any lower minimum that it reaches with its electrons kept, either over less than 0.2 eV or, if that minimum is no hop away, by a way no higher than its lowest hop. Values are for the settled form unless they say otherwise. A vacancy lies at that O site of the perfect film which is left over when all O are matched to those by the least movement, so it can move while trapped electrons stay on some of the same metals. An ionised one often settles at another site, and its main level then includes that move. Annealing, which wasn't done, would let an ionised one find lower sites and the glass close up further about it, and so raise its levels. Where no other start held two electrons, some moved metals or an O by 1 to 3 Å to make room for them, and how fast such a form arises is unknown. A hop moves an O or H by over 1.5 Å to another site, or changes what an H is bonded to. It keeps any trapped electrons at every minimum and saddle on its way, and in r²SCAN has a barrier back of at least 0.15 eV. Its barrier is r²SCAN's highest saddle over the start, with no zero-point energy or correction for images. Where it has several, those within 0.1 eV of that one were tested too, and some lower ones, as where its prefactor is large. Its rate adds the waiting time over any of them that lengthens the wait by a quarter or more in some method. An untested one may still be the slowest. A rate is along that one way, and counts no time in any minimum but the start. A hop's end may fall further. A single hop may be undone, so these aren't the activation energies of diffusion. Climbing-image nudged elastic bands (NEBs) ran towards the likeliest neighbouring minima. A saddle was sought at each hump, and any that converged was relaxed down both sides, until saddles, or NEBs with no hump, joined the two ends, or a few rounds had run. The lowest hops found are given, with each sort of end in turn. Rates are from harmonic transition-state theory with quantum modes and no thermal expansion, times Skodje and Truhlar's tunnelling factor for a parabolic barrier. A prefactor is one saddle's rate divided by exp(−barrier/kT), so it includes the zero-point energy, which the barrier leaves out. Every method's rate has r²SCAN's prefactor, in which any other mode within 15 cm⁻¹ of zero counts as 15. The modes are the whole cell's, at the lower cutoff. Structures and charges are r²SCAN's. A metal counts as bonded to O and to H within 2.35 and 2.2 Å for Al, 2.6 and 2.35 Å for Sn and 2.5 and 2.25 Å for Zn. A bond to O is broken or made if it passes that by 0.15 Å on both sides. Coordinates are in Å from the O, the vacant site, the H or the middle of two H.", "film's_making": "The film is modelled by 6 cubic and periodic cells of 165 atoms, with no surface and no hydrogen of their own. They're fully oxidised (Al at +3, Sn at +4, Zn at +2), so no cation dopes them, and they have no carriers. A learned potential cooled each from a melt, at 30 K/ps from 1,900 to 700 K, at no pressure. Its cations began mixed at random, and cells so small can't show whether they would separate. r²SCAN relaxed the cells to zero pressure, though a cube keeps a shear stress, mostly of 1 to 2 GPa, and aged them: it put a vacancy (neutral, and +2) or a proton at each O, or a hydride beside each metal atom, relaxed, undid that and relaxed again, and kept forms that were over 0.04 eV lower with no O–O or metal–metal bond. A wider search can still find lower ones. A sputtered or ALD film isn't made so, and its structure may differ.", "known_errors": "A random sample of defects was repeated, across some tens of amorphous oxides of In or Sn with various other cations. At the same structures, 55 r²SCAN barriers differed in VASP by 0.04 eV (root mean square; 5% of their mean). Against the RPA at the same structures, 227 barriers differed by 14% of their mean in r²SCAN, 8% in HSE06, 7% in DD-PBE0 and 18% in HISS (root mean squares). On average r²SCAN's were 7% lower, and HISS's 7% higher. The following tests are of the same methods in amorphous In–Ga–Zn oxides, and not in this film. At 34 sites r²SCAN's search was repeated with twice the effort and another seed. Of their 50 lowest barriers, 37 stayed within 0.05 eV. The rest moved by a median of 24%, and three several-fold, mostly as the defect began in another form. At the full cutoff and with opposite finite differences, 12 hops' r²SCAN prefactors moved by 0.08 of a decade (root mean square; 20%), but the harmonic approximation itself wasn't tested. Converged again in cells eight times as large, in r²SCAN at the lower cutoff, 61 barriers moved by 0.10 eV (root mean square; 12% of their mean), and most where the defect rearranges the film widely. Nine more had saddles whose filled level lay over r²SCAN's conduction edge or within 0.3 eV of it, and at least four of those ionised. Even with their electrons kept at the defect, the nine fell by 25% on average (17% in HSE06 at those structures), and two by over 75%. ", "lab_check": "Nothing that this method gives for defects in this film has been checked against measurements. Against six measured amorphous oxides with Sn or Mg, HSE06's gaps were on average 31% too narrow, and HISS's and DD-PBE0's 12 and 15% off (root mean squares). What follows is of the same method in oxides of In, Ga and Zn alone. We found no measured barrier or rate that is known to be this defect's, so these values are unchecked. Models of films' anneals and transistors' drift that were built on like calculations have missed their tests against measurements.", "cell": {"atoms": "Al10 Sn20 Zn40 O95", "side_Å": 12.65, "film's_density_g/cm³": 5.56}, "site": "cell 6, site 154 (SnZn3), an O that was chosen at random, apart from its cell's others", "charges": [{"charge": "+2", "start": {"vacant_O_site_in_the_perfect_film": {"its_metals_(and_how_many_O_each_has)": "Zn at 1.98 Å (4 O), Sn at 2.02 Å (6 O), Zn at 2.08 Å (4 O), Zn at 2.23 Å (5 O)", "Bader_charge_e": -1.28, "electron's_potential_energy_over_the_mean_at_O_eV": 0.52}}, "search": "11 relaxations at neighbouring places, 24 NEBs and 20 saddles", "hops": [{"hop": "the vacancy moves", "saddles_on_the_way": 4, "film's_change": {"furthest_move": "O by 2.59 Å", "move_over_0.5_Å": "2 O and 4 Zn", "bonds_broken": "1 Al–O and 5 Zn–O", "bonds_made": "1 Sn–O and 4 Zn–O"}, "saddle": {"its_unstable_mode_moves_most": "O", "moving_O's_metals": "Zn at 1.93 Å (4 O), Zn at 2.16 Å (4 O), Zn at 2.22 Å (6 O), Sn at 2.59 Å (6 O)", "atoms_within_3.5_Å_of_the_moving_O_xyz": "O 0.00 0.00 0.00; Zn -0.53 1.19 -1.42; Zn -0.03 -1.85 -1.12; Zn -1.19 -1.20 1.44; Sn 0.20 0.97 2.40; O 1.75 -1.91 -0.40; O -1.75 0.65 1.90; Zn 2.39 -0.20 -1.25; O 0.67 -1.04 2.57; O -2.16 1.88 -0.64; O 1.45 1.39 -2.21; O -1.32 -2.72 0.14; Zn 1.75 -2.26 1.49; Al -3.15 0.81 0.42", "imaginary_wavenumber_cm⁻¹": 120}, "end": {"metals_about_the_emptied_site": "AlZn3"}, "end_over_the_start_eV": {"r²SCAN": -1.18, "HSE06": -1.15, "DD-PBE0": -1.16, "HISS": -1.23, "HSE06, relaxed": -1.14}, "barrier_eV": {"r²SCAN": 0.37, "HSE06": 0.52, "DD-PBE0": 0.55, "HISS": 0.6, "HSE06, relaxed": 0.53}, "barrier's_range_across_methods": {"eV": 0.23, "percent_of_their_mean": 44}, "zero-point_change_eV": -0.02, "rates": {"100 °C": {"prefactor_THz": 40.0, "log10_of_the_rate_per_second": {"r²SCAN": 8.5, "HSE06": 6.6, "DD-PBE0": 6.2, "HISS": 5.5, "HSE06, relaxed": 6.5}, "range_in_decades": 3.0}, "250 °C": {"prefactor_THz": 38.0, "log10_of_the_rate_per_second": {"r²SCAN": 10.0, "HSE06": 8.6, "DD-PBE0": 8.3, "HISS": 7.8, "HSE06, relaxed": 8.5}, "range_in_decades": 2.2}, "400 °C": {"prefactor_THz": 38.0, "log10_of_the_rate_per_second": {"r²SCAN": 10.8, "HSE06": 9.7, "DD-PBE0": 9.4, "HISS": 9.1, "HSE06, relaxed": 9.6}, "range_in_decades": 1.7}}}, {"hop": "the vacancy moves", "saddles_on_the_way": 1, "film's_change": {"furthest_move": "O by 2.53 Å", "move_over_0.5_Å": "2 O and 1 Zn", "bonds_broken": "1 Sn–O and 3 Zn–O", "bonds_made": "3 Zn–O"}, "saddle": {"its_unstable_mode_moves_most": "O", "moving_O's_metals": "Sn at 1.98 Å (5 O), Zn at 2.03 Å (4 O), Zn at 2.31 Å (4 O)", "atoms_within_3.5_Å_of_the_moving_O_xyz": "O 0.00 0.00 0.00; Sn -0.83 0.86 1.58; Zn 0.94 -0.35 -1.77; Zn 1.48 1.77 -0.13; O 1.19 1.48 1.80; O 0.35 -2.20 -1.54; Zn 0.67 -2.67 0.30; Zn -2.37 -1.49 0.25; O -2.67 0.34 0.91; O 2.60 0.49 -1.14; O -2.48 -0.65 -1.62; Zn -1.74 0.94 -2.52; O 0.20 1.00 -3.10; O -0.85 0.06 3.36", "imaginary_wavenumber_cm⁻¹": 156}, "end": {"metals_about_the_emptied_site": "SnZn3"}, "end_over_the_start_eV": {"r²SCAN": 0.87, "HSE06": 0.89, "DD-PBE0": 0.89, "HISS": 0.89, "HSE06, relaxed": 0.9}, "barrier_eV": {"r²SCAN": 1.18, "HSE06": 1.19, "DD-PBE0": 1.19, "HISS": 1.19, "HSE06, relaxed": 1.2}, "barrier's_range_across_methods": {"eV": 0.01, "percent_of_their_mean": 1}, "zero-point_change_eV": 0.01, "rates": {"100 °C": {"prefactor_THz": 11.0, "log10_of_the_rate_per_second": {"r²SCAN": -3.0, "HSE06": -3.0, "DD-PBE0": -3.0, "HISS": -3.1, "HSE06, relaxed": -3.1}, "range_in_decades": 0.2}, "250 °C": {"prefactor_THz": 12.0, "log10_of_the_rate_per_second": {"r²SCAN": 1.7, "HSE06": 1.6, "DD-PBE0": 1.6, "HISS": 1.6, "HSE06, relaxed": 1.5}, "range_in_decades": 0.1}, "400 °C": {"prefactor_THz": 12.0, "log10_of_the_rate_per_second": {"r²SCAN": 4.2, "HSE06": 4.2, "DD-PBE0": 4.2, "HISS": 4.2, "HSE06, relaxed": 4.1}, "range_in_decades": 0.1}}}, {"hop": "the vacancy moves", "saddles_on_the_way": 4, "film's_change": {"furthest_move": "O by 2.61 Å", "move_over_0.5_Å": "2 O and 4 Zn", "bonds_broken": "1 Al–O, 1 Sn–O and 5 Zn–O", "bonds_made": "5 Zn–O"}, "saddle": {"its_unstable_mode_moves_most": "O", "moving_O's_metals": "Sn at 1.90 Å (5 O), Zn at 2.25 Å (5 O), Zn at 2.33 Å (5 O)", "atoms_within_3.5_Å_of_the_moving_O_xyz": "O 0.00 0.00 0.00; Sn 0.66 0.00 1.79; Zn -0.37 0.09 -2.22; Zn -0.84 -2.15 0.35; O -1.35 -1.48 -1.49; O 0.88 -2.07 1.71; Zn 2.65 1.22 -0.23; O -2.07 0.97 -1.85; O -0.19 3.02 -0.35; Al -2.87 -0.50 -1.01; O 0.31 2.14 2.22; O 2.55 0.68 1.69; Sn -2.17 2.44 -0.56; O -3.22 0.71 0.46; O 1.46 0.14 -3.01", "imaginary_wavenumber_cm⁻¹": 172}, "end": {"metals_about_the_emptied_site": "AlSnZn2"}, "end_over_the_start_eV": {"r²SCAN": 0.36, "HSE06": 0.4, "DD-PBE0": 0.41, "HISS": 0.39, "HSE06, relaxed": 0.39}, "barrier_eV": {"r²SCAN": 1.29, "HSE06": 1.39, "DD-PBE0": 1.43, "HISS": 1.54, "HSE06, relaxed": 1.39}, "barrier's_range_across_methods": {"eV": 0.25, "percent_of_their_mean": 18}, "zero-point_change_eV": -0.04, "rates": {"100 °C": {"prefactor_THz": 320.0, "log10_of_the_rate_per_second": {"r²SCAN": -2.9, "HSE06": -4.2, "DD-PBE0": -4.8, "HISS": -6.3, "HSE06, relaxed": -4.2}, "range_in_decades": 3.4}, "250 °C": {"prefactor_THz": 300.0, "log10_of_the_rate_per_second": {"r²SCAN": 2.0, "HSE06": 1.1, "DD-PBE0": 0.7, "HISS": -0.4, "HSE06, relaxed": 1.1}, "range_in_decades": 2.4}, "400 °C": {"prefactor_THz": 290.0, "log10_of_the_rate_per_second": {"r²SCAN": 4.8, "HSE06": 4.1, "DD-PBE0": 3.7, "HISS": 2.9, "HSE06, relaxed": 4.1}, "range_in_decades": 1.9}}}]}, {"charge": "0", "start": {"vacant_O_site_in_the_perfect_film": {"its_metals_(and_how_many_O_each_has)": "Zn at 1.98 Å (4 O), Sn at 2.02 Å (6 O), Zn at 2.08 Å (4 O), Zn at 2.23 Å (5 O)", "Bader_charge_e": -1.28, "electron's_potential_energy_over_the_mean_at_O_eV": 0.52}, "trapped_electrons": {"of_the_highest_filled_level": "Zn with 2 O has 19% (and gains 0.42 e), Sn with 5 O has 18% (and gains 0.69 e)", "closest_of_those_metals": "Zn–Sn at 2.63 Å, against 3.03 in the perfect film"}}, "search": "12 relaxations at neighbouring places, 15 NEBs and 16 saddles", "ionising": "It can give electrons to the conduction band. In r²SCAN the lowest such way found has its top 0.65 eV over the start. That is only an upper bound, and has no rate, since the band lies well over its true edge at this k-point. That way is lower than any hop that was found at this charge, so in r²SCAN it would probably ionise first.", "hops": [{"hop": "the vacancy moves", "saddles_on_the_way": 2, "film's_change": {"furthest_move": "O by 2.63 Å", "move_over_0.5_Å": "1 O", "bonds_broken": "1 Sn–O and 1 Zn–O", "bonds_made": "1 Sn–O and 1 Zn–O"}, "saddle": {"its_unstable_mode_moves_most": "O", "moving_O's_metals": "Zn at 1.89 Å (4 O), Zn at 1.92 Å (4 O), Zn at 1.98 Å (4 O)", "atoms_within_3.5_Å_of_the_moving_O_xyz": "O 0.00 0.00 0.00; Zn -1.73 -0.07 -0.76; Zn 1.27 0.89 1.13; Zn 1.22 -1.45 -0.58; O 2.63 -0.40 0.46; O 1.48 2.54 0.10; O -2.41 -1.66 0.30; O 0.42 -3.12 0.33; Sn -0.15 -0.54 -3.13; Sn 0.85 2.59 -1.80; O -3.26 0.78 0.04; O 1.08 0.37 3.17; Sn -0.83 -0.25 3.32; O -2.21 -0.19 -2.65; Zn -1.34 -3.16 -0.45; O -1.53 2.82 1.29", "imaginary_wavenumber_cm⁻¹": 105}, "end": {"trapped_electrons": {"of_the_highest_filled_level": "Sn with 4 O has 18% (and gains 0.88 e), Zn with 3 O has 11% (and gains 0.25 e)", "closest_of_those_metals": "Sn–Zn at 2.92 Å, against 3.76 in the perfect film"}, "metals_about_the_emptied_site": "Sn2Zn2"}, "end_over_the_start_eV": {"r²SCAN": 0.29, "HSE06": 0.3, "DD-PBE0": 0.31, "HISS": 0.35, "HSE06, relaxed": 0.3}, "barrier_eV": {"r²SCAN": 1.07, "HSE06": 1.11, "DD-PBE0": 1.14, "HISS": 1.21, "HSE06, relaxed": 1.11}, "barrier's_range_across_methods": {"eV": 0.15, "percent_of_their_mean": 13}, "zero-point_change_eV": -0.03, "rates": {"100 °C": {"prefactor_THz": 13.0, "log10_of_the_rate_per_second": {"r²SCAN": -1.3, "HSE06": -1.8, "DD-PBE0": -2.2, "HISS": -3.3, "HSE06, relaxed": -1.8}, "range_in_decades": 2.0}, "250 °C": {"prefactor_THz": 12.0, "log10_of_the_rate_per_second": {"r²SCAN": 2.8, "HSE06": 2.4, "DD-PBE0": 2.1, "HISS": 1.4, "HSE06, relaxed": 2.4}, "range_in_decades": 1.4}, "400 °C": {"prefactor_THz": 12.0, "log10_of_the_rate_per_second": {"r²SCAN": 5.1, "HSE06": 4.8, "DD-PBE0": 4.6, "HISS": 4.0, "HSE06, relaxed": 4.8}, "range_in_decades": 1.1}}}], "notes": ["The search went on past any minimum in which its electrons stayed on the same two metals, or in the same lone pair of a Sn, Sb or Ge, and counted that as its own site."]}], "note_on_the_runs": "A run of rough relaxations has up to four, with the time of all and the steps of the longest.", "run_times": ["rough r²SCAN relaxations of a search, in our DFT code, 6 runs (164 atoms): 369 to 1,171 s each on 4 vCPUs (AMD EPYC, Intel Xeon).", "rough r²SCAN bands, with their saddles and descents, in our DFT code, 39 runs (164 atoms): 195 to 3,193 s each on 4 vCPUs (AMD EPYC, Intel Xeon).", "r²SCAN saddle search and single point, in our DFT code, 5 runs (164 atoms): 268 to 587 s each on 8 vCPUs (AMD EPYC, Intel Xeon).", "single points in HSE06, DD-PBE0, HISS, with the search for lower states, in our DFT code, 8 runs (164 atoms): 36 to 57 s each on one H100.", "HSE06 saddle search and single point, in our DFT code, 4 runs (164 atoms): 27 to 35 s each on one H100.", "r²SCAN relaxation and single point, in our DFT code, 4 runs (164 atoms): 286 to 494 s each on 8 vCPUs (AMD EPYC).", "HSE06 relaxation and single point, in our DFT code, 4 runs (164 atoms): 21 to 35 s each on one H100.", "the whole cell's rough r²SCAN force constants, by finite differences, in our DFT code, 6 runs (164 atoms): 163 to 200 s each on one H100."]}